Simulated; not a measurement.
{"series": "Sn clusters on 4H-SiC(0001), with one H on each top Si atom", "what_changes": "the number of atoms", "about": "These values are gathered from the members' own records, and the series may have further members that aren't given here. A pair of members is compared in the methods that have both. The methods disagree on it if two put it in opposite orders, each by more than any stated margin, and it's otherwise too close to tell if one is within that margin. Signs are counted likewise. A percentage is null where the mean size is within the margin. Agreement between methods doesn't show that they're right.", "quantities": [{"quantity": "binding of the last atom, against a lone adatom, in eV", "methods_and_checks": ["Slab DFT in our DFT code, on the lowest flat and heaped clusters that a search with learned potentials and DFT found. Each semilocal method relaxed those, and any hybrid's or VASP's values are single points. A positive binding is a gain. One that breaks or much stretches a bond of the slab counts as reacted, and is used only where no other was found, or where most clusters react. A cluster is heaped if an atom sits on top of others, or stands over 1.2 Å above one and clearly further from the slab, so an upright one counts. Any other is called flat, and can be tilted, puckered or even three-dimensional. Either may be a saddle. This method missed our own marks against measurements. In r²SCAN+rVV10, dimers' binding on metals had a median error of 47% (0.09 eV; always guessing the measured median gives 34%), too strong in 6 of 14, with the right sign in 10 of 11 changes over 0.1 eV. Lone atoms' binding, nearly all on metals, had a median error of 26% (0.53 eV; always guessing the measured median gives 15%), too strong in 21 of 26, with the right sign in 48 of 62 changes over 0.1 eV. Whether the flat cluster of six is the lower gave the observed wetting in 50 of 59 pairs, and wrongly said 'wets' in 9 and 'does not wet' in 0, while guessing that metals alone are wetted gets 50. No nitride, silica or passivated face was among these. The search can miss a form's lowest cluster, and the slab, its mesh or a sheet's cell can be too small. A search of twice the effort from another seed, on 25 random pairs whose surface mostly stays intact, ended over 0.1 eV lower for 8 of 129 structures and as much higher for 1 (by at most 1.2 eV, or 11% of that one's binding against free atoms). It found 6 forms that the first hadn't, and missed 3. With a denser mesh (and a metal one layer thicker) or a wider sheet, the binding per atom of 12 clusters of four against free atoms moved by at most 0.09 eV (2%). Heaped less flat moved by at most 0.11 eV (10% of its mean size), but for one case whose new search missed the lowest heap, by 2.0 eV."], "members": [{"member": "2 atoms", "note": "Its own record lists doubts.", "r²SCAN+rVV10": 1.85, "PBEsol": 2.05, "rev-vdW-DF2": 1.99, "HSE06+D3(BJ)": 1.79}, {"member": "3 atoms", "note": "Its own record lists doubts.", "r²SCAN+rVV10": 2.58, "PBEsol": 2.74, "rev-vdW-DF2": 2.54}, {"member": "4 atoms", "note": "Its own record lists doubts.", "r²SCAN+rVV10": 3.17, "PBEsol": 3.44, "rev-vdW-DF2": 3.25}, {"member": "5 atoms", "note": "Its own record lists doubts.", "r²SCAN+rVV10": 2.72, "PBEsol": 3.04, "rev-vdW-DF2": 2.66}, {"member": "6 atoms", "note": "Its own record lists doubts.", "r²SCAN+rVV10": 3.12, "PBEsol": 3.33, "rev-vdW-DF2": 3.04}], "agreement": {"margin": 0.05, "all methods": {"on_each_member's_sign": {"agree": 5, "disagree": 0}, "on_each_pair's_order": {"agree": 9, "disagree": 0, "too_close_to_tell": 1}}, "PBEsol against r²SCAN+rVV10": {"on_each_member's_sign": {"agree": 5, "disagree": 0}, "on_each_pair's_order": {"agree": 9, "disagree": 0, "too_close_to_tell": 1}, "mean_difference": 0.232, "mean_absolute_difference_as_percent_of_the_mean_size": 8.6, "mean_absolute_difference_in_changes_between_members_as_percent_of_their_mean_size": 12.3}, "rev-vdW-DF2 against r²SCAN+rVV10": {"on_each_member's_sign": {"agree": 5, "disagree": 0}, "on_each_pair's_order": {"agree": 9, "disagree": 0, "too_close_to_tell": 1}, "mean_difference": 0.008, "mean_absolute_difference_as_percent_of_the_mean_size": 3.0, "mean_absolute_difference_in_changes_between_members_as_percent_of_their_mean_size": 18.2}}}, {"quantity": "heaped less flat, for the whole cluster (positive if flat is lower), in eV", "methods_and_checks": ["Slab DFT in our DFT code, on the lowest flat and heaped clusters that a search with learned potentials and DFT found. Each semilocal method relaxed those, and any hybrid's or VASP's values are single points. A positive binding is a gain. One that breaks or much stretches a bond of the slab counts as reacted, and is used only where no other was found, or where most clusters react. A cluster is heaped if an atom sits on top of others, or stands over 1.2 Å above one and clearly further from the slab, so an upright one counts. Any other is called flat, and can be tilted, puckered or even three-dimensional. Either may be a saddle. This method missed our own marks against measurements. In r²SCAN+rVV10, dimers' binding on metals had a median error of 47% (0.09 eV; always guessing the measured median gives 34%), too strong in 6 of 14, with the right sign in 10 of 11 changes over 0.1 eV. Lone atoms' binding, nearly all on metals, had a median error of 26% (0.53 eV; always guessing the measured median gives 15%), too strong in 21 of 26, with the right sign in 48 of 62 changes over 0.1 eV. Whether the flat cluster of six is the lower gave the observed wetting in 50 of 59 pairs, and wrongly said 'wets' in 9 and 'does not wet' in 0, while guessing that metals alone are wetted gets 50. No nitride, silica or passivated face was among these. The search can miss a form's lowest cluster, and the slab, its mesh or a sheet's cell can be too small. A search of twice the effort from another seed, on 25 random pairs whose surface mostly stays intact, ended over 0.1 eV lower for 8 of 129 structures and as much higher for 1 (by at most 1.2 eV, or 11% of that one's binding against free atoms). It found 6 forms that the first hadn't, and missed 3. With a denser mesh (and a metal one layer thicker) or a wider sheet, the binding per atom of 12 clusters of four against free atoms moved by at most 0.09 eV (2%). Heaped less flat moved by at most 0.11 eV (10% of its mean size), but for one case whose new search missed the lowest heap, by 2.0 eV."], "members": [{"member": "3 atoms", "note": "Its own record lists doubts.", "r²SCAN+rVV10": 0.02, "PBEsol": -0.04, "rev-vdW-DF2": 0.02}, {"member": "4 atoms", "note": "Its own record lists doubts.", "r²SCAN+rVV10": 0.23, "PBEsol": 0.11, "HSE06+D3(BJ)": 0.42}, {"member": "5 atoms", "note": "Its own record lists doubts.", "r²SCAN+rVV10": -0.91, "PBEsol": -1.17, "rev-vdW-DF2": -0.96}, {"member": "6 atoms", "note": "Its own record lists doubts.", "r²SCAN+rVV10": -1.53, "PBEsol": -1.87, "rev-vdW-DF2": -1.57, "HSE06+D3(BJ)": -1.29}], "agreement": {"margin": 0.05, "all methods": {"on_each_member's_sign": {"agree": 3, "disagree": 0, "too_close_to_tell": 1}, "on_each_pair's_order": {"agree": 6, "disagree": 0}}, "PBEsol against r²SCAN+rVV10": {"on_each_member's_sign": {"agree": 3, "disagree": 0, "too_close_to_tell": 1}, "on_each_pair's_order": {"agree": 6, "disagree": 0}, "mean_difference": -0.195, "mean_absolute_difference_as_percent_of_the_mean_size": 29.0, "mean_absolute_difference_in_changes_between_members_as_percent_of_their_mean_size": 15.8}, "rev-vdW-DF2 against r²SCAN+rVV10": {"on_each_member's_sign": {"agree": 2, "disagree": 0, "too_close_to_tell": 1}, "on_each_pair's_order": {"agree": 3, "disagree": 0}, "mean_difference": -0.03, "mean_absolute_difference_as_percent_of_the_mean_size": 3.7, "mean_absolute_difference_in_changes_between_members_as_percent_of_their_mean_size": 3.2}, "HSE06+D3(BJ) against r²SCAN+rVV10": {"on_each_member's_sign": {"agree": 2, "disagree": 0}, "on_each_pair's_order": {"agree": 1, "disagree": 0}, "mean_difference": 0.215, "mean_absolute_difference_as_percent_of_the_mean_size": 24.4, "mean_absolute_difference_in_changes_between_members_as_percent_of_their_mean_size": 2.8}}}]}